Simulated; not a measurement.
{"material": "P2₁/c Ba₂TiO₄(001) on Cmce FeSi₂(110)", "family": "junctions of semiconductors and insulators", "design": {"substrate": "FeSi2", "film": "Ba2TiO4", "fit": 1}, "method": "One abrupt interface between two stoichiometric slabs in vacuum, at 0 K, with the film strained to the substrate. Indices are on the axes of each space group's standard setting. Each crystal was relaxed beforehand in r²SCAN+rVV10 in VASP. The learned potential PET-MAD ranked its faces and endings, and with D3 chose the arrangement, and but for magnetic metals and some other magnets set the film's thinning and inner displacements and each slab's far face, which DFT holds as they are. r²SCAN+rVV10 in our DFT code (PAW, 480 eV, dipole correction) relaxed up to 6 Å on each side of the interface, and the same atoms of each slab alone, for up to three pairs of endings. The values are those of the pair with the highest work of separation less the cost of its two cuts, which is the potential's less what the bare slabs gain in DFT. Band edges are those of the unstrained bulk crystals in HSE06, plus any spin–orbit shift from r²SCAN in VASP, lined up by the atoms' potentials in each slab's middle, and followed to the interface along any field there.", "check_against_measurements": {"summary": "The valence offsets were compared with published measurements on 103 pairs, whatever face was measured, and the conduction offsets on 40, many of them derived from measured gaps. They were 0.91 and 0.93 eV off (root mean square). Half of the valence offsets were within 0.38 eV, but 19 missed by over 1 eV, and the worst by 3.9 eV. Sorted afterwards, those with a face that is said to be made neutral by a partly filled plane, or with a warning of a field, did no better than predicting no change, and those with a gap of over 6 eV were about 1.2 eV off. The work and the dipole are unchecked. About a fifth of the library was added after this comparison: most of its magnets, ordered alloys and semimetals, every crystal of over 24 atoms, and those with Pr, Nd or a noble gas.", "properties": {"valence offset": {"bar": "missed, with a mean error in a change of 0.92 eV, against a bar of 0.35 and 1.76 for predicting no change", "least_change_taken_as_resolved": "0.95 eV"}, "conduction offset": {"bar": "missed, with a mean error in a change of 0.70 eV, against a bar of 0.35 and 1.42 for predicting no change", "least_change_taken_as_resolved": "0.95 eV"}}}, "warnings": ["Only those faces of Ba₂TiO₄ that have small cells were tried, so it may have one of lower energy.", "Nothing tests how far the two crystals would react in time, or whether this interface could be grown. Other faces, endings or oxygen contents can give very different values."], "caution": "Some of these results are doubtful; see the notes after them.", "substrate": {"formula": "FeSi2", "space_group": "Cmce", "lattice_lengths_A": [9.8, 7.695, 7.743], "face": "(110)", "cells_in_the_ending": 1, "outer_planes_before_relaxing": "Si₂, FeSi₂ at 0.5 Å, Fe at 0.8 Å, Fe₂Si at 1.4 Å", "on_the_relaxed_bare_face": "each element's outermost atom lies at a depth of 0.0 Å for Si and 0.5 Å for Fe", "hse06_gap_eV": 1.62, "r2scan_rvv10_gap_without_spin_orbit_coupling_eV": 0.97, "spin_orbit_coupling_included": false, "bare_ionisation_energy_eV": 5.35, "bare_electron_affinity_eV": 3.73}, "film": {"formula": "Ba2TiO4", "space_group": "P2_1/c", "lattice_lengths_A": [6.095, 7.654, 11.82], "face": "(001)", "cells_in_the_ending": 1, "outer_planes_before_relaxing": "BaO, O at 0.6 Å, BaTiO₂ at 1.3 Å, BaTiO₂ at 2.9 Å", "on_the_relaxed_bare_face": "each element's outermost atom lies at a depth of 0.0 Å for Ba, 0.4 Å for O and 1.1 Å for Ti", "note": "The lattice lengths are the unstrained crystal's, and the bare levels the strained film's.", "hse06_gap_eV": 5.76, "r2scan_rvv10_gap_without_spin_orbit_coupling_eV": 4.77, "spin_orbit_coupling_included": true, "bare_ionisation_energy_eV": 5.4, "bare_electron_affinity_eV": -0.37}, "fit": "1 cell of Ba₂TiO₄(001) on 1 of FeSi₂(110), with [100] along [1-10], in 48.2 Å² and 152 atoms; the film is strained by +2.2% and +1.2% in the plane and −1.1% along its normal", "values": {"valence_offset_eV": -3.17, "conduction_offset_eV": 0.97, "work_of_separation_J_per_m2": 1.34, "shortest_distance_across_A": 1.76, "interface_dipole_eV": -3.13, "alignment": "straddling (type I), with the lower conduction edge in FeSi₂ and the higher valence edge in FeSi₂"}, "standard_errors": {}, "definitions": {"valence_offset_eV": "The film's valence edge less the substrate's.", "conduction_offset_eV": "The film's conduction edge less the substrate's.", "work_of_separation_J_per_m2": "The energy to part the interface into two relaxed slabs, with the film still strained.", "shortest_distance_across_A": "The shortest distance between an atom of the substrate and one of the film.", "interface_dipole_eV": "How far joining raises the film's levels against the substrate's, from where a common vacuum level puts them."}, "search": ["the learned potential PET-MAD, with D3's dispersion, relaxed 32 placings, and has a work of separation of 1.44 J/m² for this one", "FeSi₂ ends, before relaxing and in one cell of its face, in Si₂, FeSi₂ at 0.5 Å, Fe at 0.8 Å, Fe₂Si at 1.4 Å", "Ba₂TiO₄ ends, before relaxing and in one cell of its face, in BaO, O at 0.6 Å, BaTiO₂ at 1.3 Å, BaTiO₂ at 2.9 Å"], "other_endings": [], "bonding": "shortest distance across 1.76 Å (O–Si, the film's atom first); contacts within 1.17 times their covalent radii and 0.7 Å of both atoms' shortest: O–Si 4.1 per nm² at 1.76–1.78 Å, Ba–Si 6.2 per nm² at 3.14–3.69 Å, Ba–Fe 10.4 per nm² at 3.40–3.77 Å", "structure": {"cell_A": [[6.23, 0.0, 0.0], [0.0, 7.743, 0.0], [0.0, 0.0, 57.6]], "symbols": "Si Si Si Si Fe Fe Fe Fe Si Si Si Si Si Si Si Si Fe Fe Fe Fe Si Si Si Si Si Si Si Si Fe Fe Fe Fe Si Si Si Si Si Si Si Si Fe Fe Fe Fe Si Si Si Si Si Si Si Si Fe Fe Fe Fe Si Si Si Si Si Si Si Si Fe Fe Fe Fe Si Si Si Si Si Si Si Si Fe Fe Fe Fe Si Si Si Si Si Si Si Si Fe Fe Fe Fe Si Si Si Si Ba O O Ti Ba O O O O Ba Ti O O Ba Ba O O Ti Ba O O O O Ba Ti O O Ba Ba O O Ti Ba O O O O Ba Ti O O Ba Ba O O Ti Ba O O O O Ba Ti O O Ba", "substrate_atoms": 96, "positions_from_the_learned_potential_A": [[4.79, 2.15, 6.74], [1.73, 3.49, 6.77], [2.01, 7.4, 6.93], [5.18, 5.65, 7.06], [0.63, 1.52, 7.33], [4.27, 0.04, 7.45], [3.74, 3.92, 7.8], [1.19, 5.39, 7.92], [2.83, 1.77, 8.05], [6.02, 3.58, 8.23], [0.03, 7.35, 8.47], [3.28, 6.03, 8.59], [0.87, 1.77, 9.6], [4.13, 0.38, 9.7], [4.34, 4.26, 9.98], [1.3, 5.98, 10.12], [2.97, 2.41, 10.3], [0.38, 3.87, 10.45], [6.11, 7.74, 10.82], [3.51, 6.28, 10.96], [5.2, 2.11, 11.09], [2.15, 0.37, 11.24], [2.37, 4.25, 11.54], [5.62, 5.63, 11.62], [3.25, 2.11, 12.61], [0.27, 3.49, 12.71], [0.49, 7.36, 12.99], [3.67, 5.63, 13.15], [5.35, 1.45, 13.28], [2.76, 0.0, 13.43], [2.25, 3.87, 13.83], [5.89, 5.32, 13.97], [1.34, 1.76, 14.11], [4.52, 3.49, 14.26], [4.74, 7.36, 14.55], [1.77, 5.99, 14.64], [5.62, 1.76, 15.64], [2.64, 0.38, 15.74], [2.87, 4.26, 16.02], [6.04, 5.99, 16.18], [1.5, 2.42, 16.31], [5.14, 3.87, 16.45], [4.63, 0.0, 16.86], [2.04, 6.29, 17.0], [3.72, 2.11, 17.13], [0.67, 0.38, 17.29], [0.89, 4.26, 17.57], [4.14, 5.63, 17.67], [1.77, 2.11, 18.66], [5.02, 3.49, 18.76], [5.24, 7.36, 19.05], [2.19, 5.63, 19.2], [3.87, 1.45, 19.34], [1.29, 0.0, 19.48], [0.77, 3.87, 19.88], [4.41, 5.32, 20.03], [6.1, 1.76, 20.16], [3.04, 3.49, 20.31], [3.27, 7.36, 20.6], [0.29, 5.99, 20.7], [4.14, 1.76, 21.69], [1.17, 0.38, 21.79], [1.39, 4.26, 22.07], [4.57, 5.99, 22.23], [0.02, 2.42, 22.36], [3.66, 3.87, 22.5], [3.15, 0.0, 22.91], [0.56, 6.29, 23.05], [2.24, 2.11, 23.18], [5.42, 0.38, 23.34], [5.64, 4.26, 23.62], [2.67, 5.63, 23.72], [0.29, 2.11, 24.71], [3.54, 3.49, 24.8], [3.77, 7.36, 25.1], [0.72, 5.63, 25.24], [2.4, 1.45, 25.36], [6.04, 0.0, 25.49], [5.53, 3.87, 25.9], [2.93, 5.32, 26.05], [4.6, 1.78, 26.21], [1.57, 3.48, 26.35], [1.78, 7.35, 26.63], [5.05, 5.96, 26.71], [2.63, 1.72, 27.73], [5.89, 0.39, 27.79], [6.17, 4.21, 28.11], [3.07, 5.97, 28.3], [4.72, 2.37, 28.4], [2.19, 3.83, 28.5], [1.63, 7.69, 28.88], [5.34, 6.26, 28.93], [0.67, 2.08, 29.15], [3.93, 0.3, 29.3], [4.23, 4.34, 29.59], [1.16, 5.55, 29.77], [4.45, 6.91, 50.86], [2.74, 0.92, 50.48], [5.93, 1.36, 50.36], [1.15, 0.5, 49.75], [1.02, 3.87, 49.64], [3.61, 4.51, 49.81], [0.74, 6.45, 49.78], [4.34, 6.78, 48.2], [1.35, 1.22, 48.07], [4.11, 1.62, 48.24], [3.97, 5.01, 48.13], [5.48, 4.1, 47.59], [2.51, 4.58, 47.11], [0.61, 6.61, 46.85], [0.87, 2.73, 45.82], [5.25, 0.72, 45.71], [2.27, 0.22, 45.17], [3.82, 1.01, 44.61], [3.65, 5.33, 44.51], [0.11, 5.15, 44.51], [3.51, 2.77, 44.43], [0.77, 2.66, 43.05], [4.17, 0.27, 42.98], [0.63, 0.09, 42.97], [0.46, 4.42, 42.88], [2.01, 5.22, 42.31], [5.26, 4.71, 41.77], [3.41, 2.7, 41.67], [3.67, 6.57, 40.63], [1.82, 0.84, 40.52], [5.06, 1.33, 40.0], [0.39, 0.54, 39.43], [0.21, 3.96, 39.33], [2.91, 4.14, 39.33], [0.08, 6.53, 39.24], [3.57, 6.64, 37.87], [0.73, 1.29, 37.79], [3.43, 1.46, 37.79], [3.26, 4.88, 37.69], [4.81, 4.08, 37.13], [1.82, 4.59, 36.6], [6.21, 6.6, 36.49], [0.23, 2.68, 35.46], [4.59, 0.73, 35.51], [1.68, 7.74, 34.82], [3.19, 0.92, 34.39], [2.92, 5.31, 34.01], [5.72, 5.06, 33.8], [2.78, 2.68, 34.17], [0.11, 2.51, 32.6], [3.64, 0.17, 32.81], [6.1, 7.68, 32.21], [5.94, 4.2, 32.25], [1.17, 5.1, 31.47], [4.31, 4.35, 31.34], [2.7, 2.33, 31.53]], "relaxed_positions_A": [[4.79, 2.15, 6.74], [1.73, 3.49, 6.77], [2.01, 7.4, 6.93], [5.18, 5.65, 7.06], [0.63, 1.52, 7.33], [4.27, 0.04, 7.45], [3.74, 3.92, 7.8], [1.19, 5.39, 7.92], [2.83, 1.77, 8.05], [6.02, 3.58, 8.23], [0.03, 7.35, 8.47], [3.28, 6.03, 8.59], [0.87, 1.77, 9.6], [4.13, 0.38, 9.7], [4.34, 4.26, 9.98], [1.3, 5.98, 10.12], [2.97, 2.41, 10.3], [0.38, 3.87, 10.45], [6.11, 7.74, 10.82], [3.51, 6.28, 10.96], [5.2, 2.11, 11.09], [2.15, 0.37, 11.24], [2.37, 4.25, 11.54], [5.62, 5.63, 11.62], [3.25, 2.11, 12.61], [0.27, 3.49, 12.71], [0.49, 7.36, 12.99], [3.67, 5.63, 13.15], [5.35, 1.45, 13.28], [2.76, 0.0, 13.43], [2.25, 3.87, 13.83], [5.89, 5.32, 13.97], [1.34, 1.76, 14.11], [4.52, 3.49, 14.26], [4.74, 7.36, 14.55], [1.77, 5.99, 14.64], [5.62, 1.76, 15.64], [2.64, 0.38, 15.74], [2.87, 4.26, 16.02], [6.04, 5.99, 16.18], [1.5, 2.42, 16.31], [5.14, 3.87, 16.45], [4.63, 0.0, 16.86], [2.04, 6.29, 17.0], [3.72, 2.11, 17.13], [0.67, 0.38, 17.29], [0.89, 4.26, 17.57], [4.14, 5.63, 17.67], [1.77, 2.11, 18.66], [5.02, 3.49, 18.76], [5.24, 7.36, 19.05], [2.19, 5.63, 19.2], [3.87, 1.45, 19.34], [1.29, 0.0, 19.48], [0.77, 3.87, 19.88], [4.41, 5.32, 20.03], [6.1, 1.76, 20.16], [3.04, 3.49, 20.31], [3.27, 7.36, 20.6], [0.29, 5.99, 20.7], [4.14, 1.76, 21.69], [1.17, 0.38, 21.79], [1.39, 4.26, 22.07], [4.57, 5.99, 22.23], [0.02, 2.42, 22.36], [3.66, 3.87, 22.5], [3.15, 0.0, 22.91], [0.56, 6.29, 23.05], [2.24, 2.11, 23.18], [5.42, 0.38, 23.34], [5.64, 4.26, 23.62], [2.67, 5.63, 23.72], [0.29, 2.12, 24.72], [3.54, 3.49, 24.81], [3.76, 7.37, 25.1], [0.71, 5.63, 25.25], [2.39, 1.45, 25.38], [6.03, 0.01, 25.52], [5.52, 3.88, 25.94], [2.93, 5.32, 26.08], [4.6, 1.77, 26.22], [1.57, 3.49, 26.38], [1.78, 7.34, 26.64], [5.04, 5.98, 26.72], [2.64, 1.73, 27.75], [5.91, 0.42, 27.82], [6.19, 4.2, 28.16], [3.1, 5.98, 28.32], [4.73, 2.41, 28.42], [2.23, 3.84, 28.55], [1.63, 7.69, 28.93], [5.41, 6.3, 28.96], [0.68, 2.09, 29.2], [3.94, 0.32, 29.32], [4.27, 4.37, 29.62], [1.21, 5.54, 29.78], [4.48, 6.88, 50.87], [2.77, 0.9, 50.49], [5.95, 1.34, 50.37], [1.18, 0.47, 49.75], [1.05, 3.85, 49.65], [3.64, 4.49, 49.82], [0.77, 6.42, 49.79], [4.37, 6.75, 48.21], [1.38, 1.2, 48.07], [4.14, 1.59, 48.25], [4.0, 4.98, 48.14], [5.51, 4.07, 47.6], [2.54, 4.55, 47.11], [0.64, 6.59, 46.86], [0.9, 2.7, 45.82], [5.28, 0.69, 45.72], [2.29, 0.19, 45.18], [3.85, 0.99, 44.62], [3.67, 5.31, 44.52], [0.14, 5.13, 44.52], [3.54, 2.74, 44.44], [0.8, 2.63, 43.06], [4.2, 0.24, 42.98], [0.66, 0.07, 42.98], [0.49, 4.39, 42.88], [2.04, 5.19, 42.32], [5.29, 4.68, 41.78], [3.44, 2.67, 41.68], [3.7, 6.54, 40.64], [1.85, 0.81, 40.53], [5.09, 1.31, 40.0], [0.41, 0.52, 39.43], [0.24, 3.94, 39.34], [2.94, 4.12, 39.34], [0.11, 6.5, 39.25], [3.6, 6.61, 37.88], [0.76, 1.26, 37.8], [3.46, 1.43, 37.8], [3.28, 4.85, 37.7], [4.83, 4.05, 37.14], [1.85, 4.56, 36.6], [6.23, 6.57, 36.49], [0.26, 2.67, 35.46], [4.62, 0.71, 35.54], [1.7, 7.74, 34.83], [3.22, 0.91, 34.41], [2.94, 5.31, 33.98], [5.74, 5.07, 33.86], [2.84, 2.67, 34.18], [0.14, 2.52, 32.68], [3.68, 0.13, 32.84], [6.13, 7.68, 32.27], [5.96, 4.2, 32.32], [1.17, 5.12, 31.51], [4.36, 4.39, 31.38], [2.76, 2.32, 31.55]], "largest_force_eV_per_A": 0.032}, "notes_on_the_results": {"warnings": ["Alone, the slab of FeSi₂ has states deep in its gap, as a face that isn't fully reconstructed does. Its bare levels, the dipole and the work may therefore be far from a real surface's, and so may the line-up where the crystals hardly bond.", "The joined cell has next to no gap in r²SCAN, so the offsets depend on how the states there are filled."]}, "run_times": ["structure search with the learned potential PET-MAD and D3 (152 atoms): 406 s on 16 vCPUs (AMD EPYC).", "r²SCAN+rVV10 potentials and edges of a bulk crystal in our DFT code, 2 runs (24 to 28 atoms): 9 to 15 s each on 16 vCPUs (AMD EPYC).", "HSE06 band edges of a bulk crystal in our DFT code (24 atoms): 19 s on 16 vCPUs (AMD EPYC).", "HSE06 band edges of a bulk crystal in our DFT code (28 atoms): 9 s on 60 vCPUs (AMD EPYC).", "r²SCAN+rVV10 relaxation of a slab in our DFT code, 3 runs (56 to 152 atoms): 49 to 823 s each on 16 vCPUs (Intel Xeon).", "r²SCAN+rVV10 single point of a slab in our DFT code, 3 runs (56 to 152 atoms): 45 to 268 s each on 16 vCPUs (Intel Xeon)."]}